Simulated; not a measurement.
{"formula": "RbGdCl4", "space_group": "P-1", "property": "effective masses", "method": {"name": "r²SCAN+rVV10 without spin–orbit coupling or phonons, as the bare bands' conductivity masses, averaged over each edge's carriers at 300 K", "program": "The DFT code and BoltzTraP2 26.3.1"}, "notes": ["A carrier's mass is the harmonic mean over directions.", "The distance to the next band is the least at one k-point, among the states within 0.1 eV of the edge.", "Spin–orbit coupling on its heavy atoms can change the masses markedly.", "The moments are held in their order, which a real crystal may have lost at 300 K. Another order, even of nearly the same energy, can halve or double a heavy mass.", "Values are capped at 50 mₑ. A heavier mass is only rough, and the interpolation's noise can make it far too light.", "The remaining notes are on the crystal's structure and ground state.", "The gap of a halide in r²SCAN+rVV10 is typically 25 to 35% too narrow, by our tests.", "r²SCAN+rVV10 can choose the wrong magnetic order, or give one to a crystal that really has none."], "caution": "Some of these results are doubtful; see the notes after them.", "structure": {"cell": {"a": 6.428, "b": 6.761, "c": 7.977, "alpha": 90, "beta": 93.94, "gamma": 99.49}, "sites": [["Rb", "2i", 0.2293, 0.2792, 0.0426], ["Gd", "2i", 0.1977, 0.795, 0.4437], ["Cl", "2i", 0.0905, -0.0012, 0.713], ["Cl", "2i", 0.1104, 0.5093, 0.6896], ["Cl", "2i", 0.3245, 0.7668, 0.1356], ["Cl", "2i", 0.4126, 0.2045, 0.418]], "relaxed_in": "r²SCAN+rVV10", "starting_structure": "a guess, made by putting other elements into another crystal's structure, and relaxing or resizing it with learned potentials"}, "values": {"electron_mass_mₑ": "over 50", "electron_masses_by_direction_mₑ": {"along [110]": "over 50", "at 3° from [1−10]": "over 50", "normal to the ab plane": "over 50"}, "electron_density_of_states_mass_mₑ": 43, "effective_density_of_conduction_states_at_300_K_per_cm3": 7e+21, "distance_to_the_next_conduction_band_of_its_spin_eV": 0.01, "hole_mass_mₑ": 4.0, "hole_masses_by_direction_mₑ": {"at 11° from the normal to the ac plane": 2.2, "at 17° from a": 4.5, "at 15° from the normal to the ab plane": 13}, "hole_density_of_states_mass_mₑ": 5.5, "effective_density_of_valence_states_at_300_K_per_cm3": 3.2e+20, "distance_to_the_next_valence_band_of_its_spin_eV": 0.0}, "ground_state": {"method": "r²SCAN+rVV10", "program": "dft", "energy_above_hull_meV_per_atom": 17, "magnetic_order": "antiferromagnetic", "kind_of_order_is_decided_in_this_method": false}, "notes_on_the_results": {"notes": ["Electrons: 280 mₑ along [110], 3300 at 3° from [1−10] and over 15000 normal to the ab plane, with a harmonic mean of 760. Their density-of-states mass, with all bands and valleys, is 42.8 mₑ. At the edge's own wavevector, the next band of its spin lies 0.02 eV higher. Among the states within 0.1 eV of the edge, that vertical distance falls to about 0.01 eV.", "The conduction bottom is probably gadolinium's empty 4f level, as it chiefly was in 161 of the 162 similar crystals with such heavy electrons whose edges we analysed. The electrons' masses then depend strongly on where that level falls, and in one repeat a second code's was nearly three times as heavy.", "The magnetic cell is twice as large as the crystal's primitive cell. That folds the bands, so the next band can be the same one, brought from another wavevector.", "The remaining notes are on the crystal's structure and ground state.", "Learned potentials relaxed some other structures of this formula and put them higher, and DFT didn't calculate them, so one may still be lower.", "The magnetic order is undecided, since the lowest states are too close to rank with confidence."], "on_the_method": {"known_error": "We have no test on magnets or on bands as narrow as its electrons' and holes', whose masses depend strongly on the functional, and whose real carriers often hop as small polarons."}}, "run_times": {"this_property": ["r²SCAN+rVV10 single point with band energies, 8 runs (24 atoms, 60 k-points, spin-polarised): from 75 s (bands at 263 k-points) to 2.8 min (bands at 160 k-points) on 16 vCPUs, summing to 16 min.", "BoltzTraP2, band interpolation and Boltzmann transport (24 atoms, 52 bands, 556 irreducible k-points): 13 s on 4 vCPUs (AMD EPYC).", "Together these used 4.2 vCPU-hours."]}}